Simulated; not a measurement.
{"formula": "Sr6Sc2Al4O15", "space_group": "C2", "property": "surface energy and band edges", "of": {"face": "(0 0 1)", "termination": "half a plane of SrO, with Sr at 0.21 Å beneath it as cut"}, "method": {"name": "r²SCAN on a slab", "program": "dft"}, "notes": ["The cut leaves half of one plane on each side, and a face that ends in a whole plane can have very different values.", "The cut breaks 20.6 Sr–O (2.45 to 2.87 Å), 4.1 Sc–O (2.25 Å) and 2.1 Al–O (1.74 Å) bonds per nm², for the two new faces together.", "The slab is bare and stoichiometric. A learned potential (PET-OMat) chose its cut and starting positions, from which r²SCAN relaxed it.", "The remaining notes are on the crystal's structure and ground state.", "The gap in r²SCAN is typically 20 to 30% too narrow, by our tests."], "caution": "Some of these results are doubtful; see the notes after them.", "structure": {"cell": {"a": 17.215, "b": 5.626, "c": 7.559, "beta": 91.33}, "sites": [["Sr", "2a", 0, 0, 0], ["Sr", "2b", 0, 0.9401, 0.5], ["Sr", "4c", 0.1621, 0.5464, 0.9722], ["Sr", "4c", 0.1736, 0.5268, 0.4983], ["Sc", "4c", 0.1583, 0.0263, 0.2489], ["Al", "4c", 0.0153, 0.5007, 0.2283], ["Al", "4c", 0.1923, 0.0352, 0.7552], ["O", "2a", 0, 0.4846, 0], ["O", "4c", 0.0549, 0.2225, 0.2779], ["O", "4c", 0.0707, 0.6064, 0.6894], ["O", "4c", 0.0874, 0.7222, 0.2537], ["O", "4c", 0.1401, 0.03, 0.9535], ["O", "4c", 0.1616, 0.0296, 0.5303], ["O", "4c", 0.2383, 0.3012, 0.2278], ["O", "4c", 0.2472, 0.3006, 0.7664]], "relaxed_in": "r²SCAN", "starting_structure": "a guess, made by putting other elements into another crystal's structure, and relaxing or resizing it with learned potentials", "slab": {"atoms": 108, "thickness_A": 15.1, "surface_cell": {"a": 5.63, "b": 17.21, "gamma": 90.0}}}, "values": {"surface_energy_J_per_m2": null, "ionisation_energy_eV": null, "electron_affinity_eV": null}, "ground_state": {"method": "r²SCAN", "program": "dft", "energy_above_hull_meV_per_atom": 0, "magnetic_order": "none"}, "notes_on_the_results": {"notes": ["Those differ slightly, which adds to the error of any difference between the runs, and can by itself fail a check.", "More than 3.5 Å below the face, neighbouring atoms move 1.2 Å against each other as the slab relaxes, so it may no longer be a piece of this crystal. So its figures are unreliable, and none is given as a value."], "on_the_method": {"known_error": "None applies, since it gives no value."}}, "run_times": {"this_property": ["The learned potential PET-OMat, first guess at the structure, which DFT may not use (27 atoms): 11 s on 4 vCPUs (Intel Xeon).", "The learned potential PET-OMat, screening and relaxations of candidate slabs, 3 runs (at most 128 atoms): from 3.7 min (1 face) to 20 min (15 faces) on 16 vCPUs (AMD EPYC), summing to 29 min.", "r²SCAN single point, 2 runs (81 atoms, cell with vacuum): 2.1 min (12 k-points) and 15 min (80 k-points) on 16 vCPUs (AMD EPYC).", "r²SCAN single point, 3 runs (27 atoms): from 28 s (36 k-points) to 40 s (48 k-points) on 4 vCPUs (AMD EPYC), summing to 98 s.", "r²SCAN single point, 28 runs: from 13 s (54 atoms, 6 k-points, cell with vacuum) to 2.8 min (81 atoms, 50 k-points, cell with vacuum) on 16 vCPUs, summing to 24 min.", "r²SCAN relaxation in a fixed cell, 13 runs (cell with vacuum): from 31 s (54 atoms, 9 k-points, 6 steps) to 4.2 min (81 atoms, 6 k-points, 10 steps) on 16 vCPUs, summing to 19 min.", "r²SCAN single point with band energies, 6 runs (cell with vacuum): from 1.7 min (81 atoms, 12 k-points, bands at 22 k-points) to 4.2 min (162 atoms, 6 k-points, bands at 14 k-points) on 16 vCPUs, summing to 16 min.", "r²SCAN single point with band energies, 2 runs (27 atoms, bands at 1 k-point): 15 s (15 k-points) and 21 s (30 k-points) on 4 vCPUs (AMD EPYC).", "HSE06 single point with band energies (27 atoms, 15 k-points, bands at 2 k-points): 28 s on 16 vCPUs (AMD EPYC).", "HSE06 single point, 5 runs (cell with vacuum): from 60 s (54 atoms, 6 k-points) to 3.5 min (108 atoms, 3 k-points) on 16 vCPUs, summing to 11 min.", "Together these used 31 vCPU-hours.", "These runs were for 7 cuts of its faces together."]}}